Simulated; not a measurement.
{"series": "O replaced by 2 X (5.2 per nm², or 1 for each (1×1) cell of the unreconstructed face), on bare rutile TiO₂(110)", "what_changes": "the halogen X", "about": "These values are gathered from the members' own records, and the series may have further members that aren't given here. A pair of members is compared in the methods that have both. The methods disagree on it if two put it in opposite orders, each by more than any stated margin, and it's otherwise too close to tell if one is within that margin. Signs are counted likewise. A percentage is null where the mean size is within the margin. Agreement between methods doesn't show that they're right.", "quantities": [{"quantity": "the mean energy of O(surface) + 2 HX(g) → 2 X(surface) + H₂O(g), in eV", "methods_and_checks": ["r²SCAN+rVV10, on the lowest structures that a search on learned potentials and DFT's relaxations found. A mean or a change counts from the starting surface. RPBE, rev-vdW-DF2 and HSE06 are single points on the r²SCAN+rVV10 structures and lattice, and of those only rev-vdW-DF2 has dispersion. The cell keeps the untreated lattice, so a modified layer can be strained. Energies have no zero-point, thermal or spin–orbit terms, and none is a barrier. These values haven't been checked against measurements."], "members": [{"member": "F", "note": "Back bonds broken in the cell, besides those of the atoms that were exchanged: 0. Added atoms that lie beneath a neighbour: 2.", "r²SCAN+rVV10": -1.56, "RPBE": -1.03, "rev-vdW-DF2": -1.33, "HSE06": -1.27}, {"member": "Cl", "note": "Back bonds broken in the cell, besides those of the atoms that were exchanged: 3. Added atoms that lie beneath a neighbour: 0. Atoms other than H, N, O, S and halogens that lie over 1.2 Å from the starting places that they best match: 3 Ti (up to 2.5 Å; 2 lifted by over 1.5 Å, and at most 2.1). New bonds among the surface's own atoms: 1 Ti–O.", "r²SCAN+rVV10": -0.64, "RPBE": -0.06, "rev-vdW-DF2": -0.56, "HSE06": -0.36}, {"member": "Br", "note": "Back bonds broken in the cell, besides those of the atoms that were exchanged: 3. Added atoms that lie beneath a neighbour: 0. Atoms other than H, N, O, S and halogens that lie over 1.2 Å from the starting places that they best match: 3 Ti (up to 2.6 Å; 3 lifted by over 1.5 Å, and at most 2.2). New bonds among the surface's own atoms: 1 Ti–O.", "r²SCAN+rVV10": -0.56, "RPBE": 0.14, "rev-vdW-DF2": -0.46, "HSE06": -0.19}], "agreement": {"margin": 0.03, "all methods": {"on_each_member's_sign": {"agree": 2, "disagree": 1}, "on_each_pair's_order": {"agree": 3, "disagree": 0}}, "RPBE against r²SCAN+rVV10": {"on_each_member's_sign": {"agree": 2, "disagree": 1}, "on_each_pair's_order": {"agree": 3, "disagree": 0}, "mean_difference": 0.603, "mean_absolute_difference_as_percent_of_the_mean_size": 65.6, "mean_absolute_difference_in_changes_between_members_as_percent_of_their_mean_size": 17.0}, "rev-vdW-DF2 against r²SCAN+rVV10": {"on_each_member's_sign": {"agree": 3, "disagree": 0}, "on_each_pair's_order": {"agree": 3, "disagree": 0}, "mean_difference": 0.137, "mean_absolute_difference_as_percent_of_the_mean_size": 14.9, "mean_absolute_difference_in_changes_between_members_as_percent_of_their_mean_size": 15.0}, "HSE06 against r²SCAN+rVV10": {"on_each_member's_sign": {"agree": 3, "disagree": 0}, "on_each_pair's_order": {"agree": 3, "disagree": 0}, "mean_difference": 0.313, "mean_absolute_difference_as_percent_of_the_mean_size": 34.1, "mean_absolute_difference_in_changes_between_members_as_percent_of_their_mean_size": 9.0}}}, {"quantity": "the rise of the vacuum level over the slab's inside, in eV", "methods_and_checks": ["r²SCAN+rVV10, on the lowest structures that a search on learned potentials and DFT's relaxations found. A mean or a change counts from the starting surface. RPBE, rev-vdW-DF2 and HSE06 are single points on the r²SCAN+rVV10 structures and lattice, and of those only rev-vdW-DF2 has dispersion. The cell keeps the untreated lattice, so a modified layer can be strained. Energies have no zero-point, thermal or spin–orbit terms, and none is a barrier. These values haven't been checked against measurements. A rebuilt layer's shift of levels depends on the structure that its search ended in, which all the methods share. In 76 such layers a second search moved it by a mean 22% (0.24 eV) in r²SCAN+rVV10, and by up to 2 eV, with a change of sign. It moved 78 plain overlayers' shifts by a mean 4%, and seven of those by 0.05 to 0.5 eV."], "members": [{"member": "F", "r²SCAN+rVV10": 1.73, "RPBE": 1.67, "rev-vdW-DF2": 1.61, "HSE06": 1.88}, {"member": "Cl", "r²SCAN+rVV10": 1.1, "RPBE": 1.17, "rev-vdW-DF2": 0.99, "HSE06": 1.11}, {"member": "Br", "r²SCAN+rVV10": 0.93, "RPBE": 0.95, "rev-vdW-DF2": 0.77, "HSE06": 0.96}], "agreement": {"margin": 0.03, "all methods": {"on_each_member's_sign": {"agree": 3, "disagree": 0}, "on_each_pair's_order": {"agree": 3, "disagree": 0}}, "RPBE against r²SCAN+rVV10": {"on_each_member's_sign": {"agree": 3, "disagree": 0}, "on_each_pair's_order": {"agree": 3, "disagree": 0}, "mean_difference": 0.01, "mean_absolute_difference_as_percent_of_the_mean_size": 4.0, "mean_absolute_difference_in_changes_between_members_as_percent_of_their_mean_size": 16.2}, "rev-vdW-DF2 against r²SCAN+rVV10": {"on_each_member's_sign": {"agree": 3, "disagree": 0}, "on_each_pair's_order": {"agree": 3, "disagree": 0}, "mean_difference": -0.13, "mean_absolute_difference_as_percent_of_the_mean_size": 10.4, "mean_absolute_difference_in_changes_between_members_as_percent_of_their_mean_size": 6.2}, "HSE06 against r²SCAN+rVV10": {"on_each_member's_sign": {"agree": 3, "disagree": 0}, "on_each_pair's_order": {"agree": 3, "disagree": 0}, "mean_difference": 0.0633, "mean_absolute_difference_as_percent_of_the_mean_size": 5.1, "mean_absolute_difference_in_changes_between_members_as_percent_of_their_mean_size": 17.5}}}, {"quantity": "the energy to take off TiX₄(g), in eV", "methods_and_checks": ["r²SCAN+rVV10. Each value is one local removal from the lowest structure that a search found, with ligands from within 5 Å. What stays behind was only relaxed, so a value is an upper bound, and can jump by several eV between members with the atom that was within reach and how well its hole heals. All the methods share those structures, so their agreement doesn't make such a jump a trend in etching. None has been checked against a measurement. RPBE, rev-vdW-DF2 and HSE06 are single points on the r²SCAN+rVV10 structures and lattice, and of those only rev-vdW-DF2 has dispersion. The cell keeps the untreated lattice, so a modified layer can be strained. Energies have no zero-point, thermal or spin–orbit terms, and none is a barrier."], "members": [{"member": "F", "note": "Bonds cut: 4 Ti–O and 4 Ti–F. It had 2 of its 4 ligands, and took 2 from other atoms.", "r²SCAN+rVV10": 4.12, "RPBE": 0.69, "rev-vdW-DF2": 3.13, "HSE06": 2.74}, {"member": "Cl", "note": "Bonds cut: 2 Ti–O and 6 Ti–Cl. It had 4 of its 4 ligands, but by the net change it left 2 of those behind, and took 2 from other atoms.", "r²SCAN+rVV10": 3.14, "RPBE": -0.65, "rev-vdW-DF2": 2.5, "HSE06": 1.47}, {"member": "Br", "note": "Bonds cut: 5 Ti–O and 5 Ti–Br. It had 1 of its 4 ligands, but by the net change it left 1 of those behind, and took 4 from other atoms.", "r²SCAN+rVV10": 2.33, "RPBE": -1.45, "rev-vdW-DF2": 1.85, "HSE06": 0.52}], "agreement": {"margin": 0.03, "all methods": {"on_each_member's_sign": {"agree": 1, "disagree": 2}, "on_each_pair's_order": {"agree": 3, "disagree": 0}}, "RPBE against r²SCAN+rVV10": {"on_each_member's_sign": {"agree": 1, "disagree": 2}, "on_each_pair's_order": {"agree": 3, "disagree": 0}, "mean_difference": -3.67, "mean_absolute_difference_as_percent_of_the_mean_size": 114.7, "mean_absolute_difference_in_changes_between_members_as_percent_of_their_mean_size": 20.1}, "rev-vdW-DF2 against r²SCAN+rVV10": {"on_each_member's_sign": {"agree": 3, "disagree": 0}, "on_each_pair's_order": {"agree": 3, "disagree": 0}, "mean_difference": -0.703, "mean_absolute_difference_as_percent_of_the_mean_size": 22.0, "mean_absolute_difference_in_changes_between_members_as_percent_of_their_mean_size": 28.5}, "HSE06 against r²SCAN+rVV10": {"on_each_member's_sign": {"agree": 3, "disagree": 0}, "on_each_pair's_order": {"agree": 3, "disagree": 0}, "mean_difference": -1.62, "mean_absolute_difference_as_percent_of_the_mean_size": 50.7, "mean_absolute_difference_in_changes_between_members_as_percent_of_their_mean_size": 24.0}}}]}